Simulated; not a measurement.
{"property": "cleavage with guests", "host": "Cu", "host_structure": "fcc", "plane": "(1 1 1)", "guest": "Al on Cu sites", "coverage": "6.03 per nm², which is 1 in 3 of the plane's own cells", "series": ["The cleavage of fcc Cu on (1 1 1), with guests on Cu sites, 1 in 3 cells", "The cleavage of fcc Cu on (1 1 1), with Al on Cu sites"], "definition": "The guests lie in an ordered sheet at the cut. The work of separation is the energy to part the crystal at a cut, per unit area, and so is the sum of the two new faces' energies. The rigid one moves the two sides apart with no atom relaxed, and the traction is its slope with the opening. The relaxed work's change for each guest is the guest's energy on the new face less that in the crystal, which is the segregation energy in Rice and Wang's theory of embrittlement. A negative one weakens the crystal. The number of guests is fixed, as in a fast fracture, and every cell is neutral. The relaxed work takes them from their lowest form in the crystal to their lowest on a face, and the rigid one parts the crystal as it has relaxed around them. The rigid values are those of one cut. The cut one layer further along, or one that leaves the guests on the other half, can be weaker. Other defects of the same atoms in the crystal, such as an interstitial guest beside a vacancy, weren't searched, and may be lower. The z axis is the plane's normal, so a slab's upper face is (1 1 1).", "method": "r²SCAN in VASP 6.6.1 (a patched build), on 21 sites that are 14.4 Å thick, in a cell of 4.38 × 4.38 Å at 60°, with about 12.5 Å of vacuum once they're apart. The learned potential PET-MAD ranked the plane's cuts, of which r²SCAN's lowest was taken, and searched the clean faces for a reconstruction in this cell. It then relaxed the guest from the faces' outermost Cu sites, and from each sort of Cu site in the crystal, in 22 relaxations. r²SCAN relaxed the lowest forms, and every value and structure here is DFT's. In the crystal the plane's lattice and the cell's lean were held, and its height relaxed on the coarser mesh, so the traction at no opening isn't quite zero. The guest was given no moment of its own in its relaxations. Proposed forms in which a layer peels off, or a whole dense plane of a clean face slides onto other sites, were left out, since in a metastable crystal they begin another phase. The slab's middle, with 3 of its atoms, was held as in the crystal. The rest was relaxed on 48 k-points, and the energy is on 144 k-points, with Methfessel–Paxton smearing of 0.3 eV and, where its faces differ, a dipole correction. A relaxation had that only if the slab has a gap and its two vacuum levels differ by over 1 eV. The closed cell has the same points in the plane, and its cut was opened by lengthening its third vector, with fewer points along that as it opens, which can move the curve's tail by up to 3% of the work. All values are from plane waves to 600 eV and the PAW datasets Cu_GW and Al. Stresses were corrected for the basis's Pulay stress. The clean cells were run without spin. PBEsol, RPBE and r²SCAN+rVV10 repeated the key energies, and the traction at r²SCAN's peak, as single points on its structures, strained to their own lattices, but for r²SCAN+rVV10, which is on r²SCAN's. The other functionals had the starting moments of r²SCAN's magnetic states, and tried no others. Bader's charges are from critic2. Neighbours are listed out to 3.08 Å, or to 1.22 times the nearest one's distance if that is more, and gaps are those on the k-mesh. There is no spin–orbit coupling, zero-point motion or temperature.", "known_errors": "On the cases calculated so far, the main method missed its check against published measurements, most of them taken from abstracts or at second hand: against solutes' measured enthalpies of segregation to elements' surfaces, the sign was right in 63 of 69. The size was off by 85% (0.33 eV) at the median of 30, and typically 1.7 times the measured one, and the order was right in 87% of the pairs whose measurements differ by over 30%. In a few tests, a finer k-mesh, a thicker slab or single points in a second code, our DFT code, moved a guest's change in the relaxed work by about 0.01 eV, or under 1% of its cell's work. A harder search of 9 random cases moved none by over 0.01 eV. Those forms are included, but a face, or a guest on a site, may have a lower one too. The changes in the rigid work and the traction depend far more on the guest's form, and on how it lies to the cut: with N in AlN, two equally low forms give the first as 0.0 and −1.0 eV. ", "change_in_the_relaxed_work_eV_per_guest": {"r2SCAN": -0.26, "PBEsol": -0.26, "RPBE": -0.1, "r2SCAN+rVV10": -0.3}, "agreement_on_that_change": "The methods agree on the sign. They span 0.2 eV, or 87% of their mean size.", "change_in_the_relaxed_work_percent": {"r2SCAN": -8.1, "PBEsol": -7.8, "RPBE": -4.2, "r2SCAN+rVV10": -7.8}, "change_in_the_rigid_work_eV_per_guest": {"r2SCAN": -0.25, "PBEsol": -0.25, "RPBE": -0.1, "r2SCAN+rVV10": -0.29}, "change_in_the_peak_traction_percent": {"r2SCAN": -3.3, "PBEsol": -6.4, "RPBE": -1.9, "r2SCAN+rVV10": -4.5}, "agreement_on_the_traction's_change": "The methods agree on the sign. They span 4.5 percentage points, or 112% of their mean size.", "relaxed_work_of_separation_J_per_m2": {"with_guests": {"r2SCAN": 2.89, "PBEsol": 3.03, "RPBE": 2.13, "r2SCAN+rVV10": 3.44}, "clean": {"r2SCAN": 3.15, "PBEsol": 3.29, "RPBE": 2.23, "r2SCAN+rVV10": 3.73}}, "peak_traction_GPa": {"with_guests": {"r2SCAN": 21.4, "PBEsol": 22.2, "RPBE": 17.0, "r2SCAN+rVV10": 23.0}, "clean": {"r2SCAN": 22.1, "PBEsol": 23.7, "RPBE": 17.3, "r2SCAN+rVV10": 24.0}}, "cut": {"bonds_broken_in_the_cell": "9 Cu–Cu of 2.53 Å", "outermost_atoms": "3 Cu on both faces", "gap_between_its_atomic_planes_ang": 2.06}, "perfect_crystal_r2SCAN": {"space_group": "Fm-3m (225)", "conventional_cell_to_which_the_indices_refer": {"a_ang": 3.573}, "atoms": [{"element": "Cu", "neighbours_ang": "12 Cu at 2.527", "bader_charge_e": 0.0}]}, "guest_in_the_crystal_r2SCAN": {"distance_from_the_cut's_middle_ang": 1.05, "neighbours_ang": "6 Cu at 2.527, 6 Cu at 2.565", "bader_charge_e": 1.69, "expansion_along_the_normal_ang": 0.09, "starts_on_the_coarser_mesh": [{"start": "one of the search's", "ended": "as the one given"}], "structure": {"cell_ang": [[3.79, -2.188, 0.0], [3.79, 2.188, 0.0], [-1.263, 0.729, 14.534]], "atoms_ang": ["Cu 1.262 0.730 1.069", "Cu 2.526 1.457 3.138", "Cu 3.790 2.188 5.198", "Cu 5.054 2.917 7.256", "Cu 6.316 3.645 9.320", "Cu 7.579 4.375 11.386", "Cu 3.791 0.731 1.071", "Cu 5.054 1.460 3.138", "Cu 6.316 2.188 5.202", "Cu 7.581 2.918 7.260", "Cu 8.845 3.648 9.320", "Cu 10.108 4.375 11.388", "Cu 11.371 5.106 13.496", "Cu 6.316 0.728 1.071", "Cu 7.579 1.459 3.138", "Cu 8.844 2.189 5.198", "Cu 10.107 2.917 7.260", "Cu 11.371 3.646 9.319", "Cu 12.634 4.378 11.386", "Cu 13.897 5.105 13.496", "Al 8.844 5.106 13.496"]}}, "guest_on_a_face_r2SCAN": {"face": "upper", "height_over_the_host's_outermost_atom_ang": 0.12, "neighbours_ang": "6 Cu at 2.530, 3 Cu at 2.643", "bader_charge_e": 1.36, "work_function_eV": {"upper_face": 4.8, "lower_face": 4.84}, "starts_on_the_coarser_mesh": [{"start": "one of the search's", "ended": "as the one given"}], "structure": {"cell_ang": [[3.79, -2.188, 0.0], [3.79, 2.188, 0.0], [0.0, 0.0, 24.9]], "atoms_ang": ["Cu 1.264 0.730 6.294", "Cu 2.527 1.460 8.336", "Cu 3.790 2.189 10.388", "Cu 5.054 2.918 12.439", "Cu 6.316 3.647 14.501", "Cu 7.583 4.379 16.565", "Cu 3.790 0.730 6.295", "Cu 5.054 1.460 8.336", "Cu 6.318 2.189 10.388", "Cu 7.580 2.918 12.439", "Cu 8.844 3.649 14.501", "Cu 10.104 4.379 16.565", "Cu 11.370 5.107 18.650", "Cu 6.317 0.730 6.295", "Cu 7.580 1.460 8.336", "Cu 8.844 2.190 10.388", "Cu 10.107 2.918 12.439", "Cu 11.371 3.647 14.501", "Cu 12.634 4.374 16.565", "Cu 13.897 5.107 18.650", "Al 8.844 5.107 18.772"]}}, "clean_slab_r2SCAN": {"work_function_eV": 4.85, "largest_move_from_the_crystal's_sites_ang": 0.03}, "rigid_opening_with_guests_r2SCAN": {"columns": ["opening_ang", "energy_J_per_m2", "traction_GPa"], "rows": ["0 | 0.0 | 0.92", "0.25 | 0.279 | 18.1", "0.45 | 0.685 | 21.4", "0.65 | 1.105 | 20.3", "0.9 | 1.567 | 16.7", "1.4 | 2.213 | 9.75", "2.2 | 2.695 | 3.29", "apart | 2.911 | –"]}, "rigid_opening_clean_r2SCAN": {"columns": ["opening_ang", "energy_J_per_m2", "traction_GPa"], "rows": ["0 | 0.0 | -0.07", "0.25 | 0.282 | 18.6", "0.45 | 0.702 | 22.1", "0.65 | 1.141 | 21.2", "0.9 | 1.628 | 17.7", "1.4 | 2.323 | 10.6", "2.2 | 2.871 | 4.16", "apart | 3.151 | –"]}, "run_times": ["r²SCAN relaxation of the crystal, in VASP (1 atoms): 227 s on 16 vCPUs (AMD EPYC).", "a search of cuts and their faces on the learned potential PET-MAD (7 atoms): 66 s on 16 vCPUs (Intel Xeon).", "r²SCAN relaxation of a slab, in VASP (7 atoms): 104 s on 16 vCPUs (AMD EPYC).", "r²SCAN relaxation of a slab, from a shake, in VASP (7 atoms): 236 s on 16 vCPUs (AMD EPYC).", "a search of faces in a wider cell on the learned potential PET-MAD (21 atoms): 143 s on 16 vCPUs (Intel Xeon).", "r²SCAN relaxation of a slab, in VASP, 2 runs (21 atoms): 122 to 180 s each on 32 vCPUs (AMD EPYC).", "r²SCAN relaxation of a slab, from a shake, in VASP (21 atoms): 922 s on 32 vCPUs (AMD EPYC).", "a search of a guest's sites on the learned potential PET-MAD (21 atoms): 72 s on 16 vCPUs (AMD EPYC).", "r²SCAN single point of the closed cell, in VASP, 3 runs (21 atoms): 164 to 1,071 s each on 32 vCPUs (AMD EPYC, Intel Xeon).", "r²SCAN single point of a slab, in VASP, 4 runs (21 atoms): 316 to 531 s each on 32 vCPUs (AMD EPYC).", "r²SCAN single point of a partly opened cut, in VASP, 12 runs (21 atoms): 318 to 808 s each on 32 vCPUs (AMD EPYC, Intel Xeon).", "PBEsol relaxation of the crystal, in VASP (1 atoms): 38 s on 16 vCPUs (AMD EPYC).", "PBEsol single point of the closed cell, in VASP, 2 runs (21 atoms): 400 to 495 s each on 32 vCPUs (AMD EPYC, Intel Xeon).", "PBEsol single point of a slab, in VASP, 4 runs (21 atoms): 108 to 328 s each on 32 vCPUs (AMD EPYC, Intel Xeon).", "PBEsol single point of a partly opened cut, in VASP, 2 runs (21 atoms): 349 to 450 s each on 32 vCPUs (AMD EPYC).", "RPBE relaxation of the crystal, in VASP (1 atoms): 43 s on 16 vCPUs (AMD EPYC).", "RPBE single point of the closed cell, in VASP, 2 runs (21 atoms): 484 to 544 s each on 32 vCPUs (AMD EPYC).", "RPBE single point of a slab, in VASP, 4 runs (21 atoms): 114 to 370 s each on 32 vCPUs (AMD EPYC).", "RPBE single point of a partly opened cut, in VASP, 2 runs (21 atoms): 272 to 679 s each on 32 vCPUs (AMD EPYC, Intel Xeon).", "r²SCAN+rVV10 single point of the closed cell, in VASP, 2 runs (21 atoms): 543 to 555 s each on 32 vCPUs (AMD EPYC, Intel Xeon).", "r²SCAN+rVV10 single point of a slab, in VASP, 4 runs (21 atoms): 225 to 579 s each on 32 vCPUs (AMD EPYC, Intel Xeon).", "r²SCAN+rVV10 single point of a partly opened cut, in VASP, 2 runs (21 atoms): 564 to 608 s each on 32 vCPUs (AMD EPYC, Intel Xeon).", "r²SCAN relaxation of the crystal with its guest, in VASP (21 atoms): 292 s on 32 vCPUs (AMD EPYC)."]}